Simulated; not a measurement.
{"formula": "Mn3NiAs4", "space_group": "P2/m", "property": "Bader charges", "method": {"name": "r²SCAN, with Bader's analysis of the density", "program": "our DFT code", "known_error": "In our tests on over 100 crystals, our DFT code's and VASP's mean charges of an element differed by 0.01 e in the median, and by about 0.3 e at most, in perchlorates, where our DFT code's match a calculation with all the electrons."}, "notes": ["Sites are numbered by element in the order of the structure's list, and are given only where an element's atoms differ by 0.05 e or more.", "A Bader charge is not an oxidation state: in a salt it's usually smaller, and in an alloy it also counts how the atoms share the space.", "Our own script averages the atoms' charges, and gives any maximum of the density on a bond between two like atoms of a non-metal or metalloid to those atoms.", "Electrons between the atoms, as in an electride, count as an atom's unless the density has a maximum there.", "The remaining notes are on the crystal's structure and ground state.", "r²SCAN can give a metal moments that are too large, or that the real one lacks, and can choose the wrong order.", "r²SCAN's large moments on Mn made several metals' volumes over 5% too large in our tests."], "caution": "The crystal's structure or ground state is in some doubt; see the notes after the results.", "values": {"mean_charges_e": {"Mn": 0.85, "Ni": 0.19, "As": -0.69}, "charges_of_unlike_sites_e": {"Mn1": 0.84, "Mn2": 0.81, "Mn3": 0.89, "As1": -0.64, "As2": -0.73}, "mean_basin_volumes_Å3": {"Mn": 11.2, "Ni": 11.6, "As": 21.1}}, "structure": {"cell": {"a": 5.549, "b": 3.669, "c": 6.358, "beta": 90.31}, "sites": [["Mn", "1a", 0, 0, 0], ["Mn", "1d", 0.5, 0, 0], ["Mn", "1f", 0, 0.5, 0.5], ["Ni", "1h", 0.5, 0.5, 0.5], ["As", "2m", 0.2657, 0, 0.6623], ["As", "2n", 0.2588, 0.5, 0.1722]], "relaxed_in": "r²SCAN", "starting_structure": "a guess, made by putting other elements into another crystal's structure, and relaxing or resizing it with learned potentials"}, "ground_state": {"method": "r²SCAN", "program": "our DFT code", "energy_above_hull_meV_per_atom": 53, "magnetic_order": "ferrimagnetic", "kind_of_order_is_decided_in_this_method": false}, "notes_on_the_results": {"notes": ["The remaining notes are on the crystal's structure and ground state.", "The magnetic order is undecided, since the lowest states are too close to rank with confidence."]}, "run_times": {"this_property": ["Our DFT code, r²SCAN single point with Bader charges (8 atoms, 672 k-points, spin-polarised): 57 s on 16 vCPUs (AMD EPYC)."]}}